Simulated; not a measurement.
{"material": "Pm-3m NdHg(110) on F-43m AlSb(110)", "family": "metals on semiconductors and insulators", "design": {"substrate": "AlSb", "film": "NdHg", "fit": 1}, "method": "One abrupt interface between two stoichiometric slabs in vacuum, at 0 K, with the film strained to the substrate. Indices are on the axes of each space group's standard setting. Each crystal was relaxed beforehand in r²SCAN+rVV10 in VASP. The learned potential PET-MAD ranked its faces and endings, and with D3 chose the arrangement, and but for magnetic metals and some other magnets set the film's thinning and inner displacements and each slab's far face, which DFT holds as they are. r²SCAN+rVV10 in our DFT code (PAW, 480 eV, dipole correction) relaxed up to 6 Å on each side of the interface, and the same atoms of each slab alone, for up to three pairs of endings. The values are those of the pair with the highest work of separation less the cost of its two cuts, which is the potential's less what the bare slabs gain in DFT. Band edges are those of the unstrained bulk crystals in HSE06, plus any spin–orbit shift from r²SCAN in VASP, lined up by the atoms' potentials in each slab's middle, and followed to the interface along any field there.", "check_against_measurements": {"summary": "The barriers were compared with published measurements on 249 pairs, whatever face was measured and with a pair's two barriers related by its measured gap, and were 0.45 eV off for electrons and 0.53 for holes (root mean square), with the largest misses on wide gaps. Their differences between two substrates under one metal beat predicting none, though for electrons only narrowly without the gaps of over 5 eV, but those between two metals on one substrate didn't: they were 0.44 eV off against 0.38, though 70% of those measured at 0.2 eV or more had the right sign. The works were compared with those of 62 pairs, mostly from liquid drops on ceramics or glass and then raised by 28% (the median by which the solid metals' calculated surface energies exceed their liquids' measured surface tensions), and were 0.76 J/m² too high on average, most of all on nitrides, SiC and diamond, and their differences were worse than predicting none (1.04 against 0.54 J/m²). The dipole is unchecked. Where two metals' barriers were calculated to differ by 0.65 eV or more, the measured difference was typically a third of that, so a ranking of metals is the calculation's, and may not hold in real contacts. The 25 electron barriers that were calculated at 0.6 eV or less, with 1.5 eV or more for holes, were 0.5 eV too low on average. About a fifth of the library was added after this comparison: most of its magnets, ordered alloys and semimetals, every crystal of over 24 atoms, and those with Pr, Nd or a noble gas. Eleven electron barriers with those metals, seven of them Cr's, were then 0.77 eV off, or 0.43 without Cr on BN, which was 2.2 eV too low. Three more were stopped unfinished.", "properties": {"electron barrier": {"bar": "missed, with an error in a change of substrate of 0.63 eV, against a bar of 0.40 and 1.31 for predicting no change", "least_change_taken_as_resolved": "0.65 eV"}, "hole barrier": {"bar": "missed, with an error in a change of substrate of 0.80 eV, against a bar of 0.40 and 1.71 for predicting no change", "least_change_taken_as_resolved": "0.8 eV"}}, "failed": {"a barrier's change between two metals on one substrate": "an error of 0.44 eV, against a bar of 0.40 and 0.38 for predicting no change", "work of separation": "an error in a change of 1.04 J/m², against a bar of 0.45 and 0.54 for predicting no change"}}, "known_limit": "Against measurements of liquid metals on crystals with a gap, this method's works of separation did worse than predicting no change. They are those of ideal, clean faces, and can be many times the measured ones, above all on diamond, SiC and nitrides. Our DFT code often warns that a k-mesh, which is shifted off Γ, lacks the crystal's symmetry. For 107 bulk crystals with that warning, the HSE06 gaps were within 0.1 eV of VASP's. Its effect on the slabs is untested.", "warnings": ["The 4f electrons of Nd are held in the core, as for a trivalent atom, by pslibrary's PAW files with an added f projector that was set by agreement with VASP.", "Nothing tests how far the two crystals would react in time, or whether this interface could be grown. Other faces, endings or oxygen contents can give very different values."], "caution": "Some of these results are doubtful; see the notes after them.", "substrate": {"formula": "AlSb", "space_group": "F-43m", "lattice_lengths_A": [6.165, 6.165, 6.165], "face": "(110)", "cells_in_the_ending": 1, "outer_planes_before_relaxing": "AlSb, AlSb at 2.2 Å", "on_the_relaxed_bare_face": "each element's outermost atom lies at a depth of 0.0 Å for Sb and 0.8 Å for Al", "hse06_gap_eV": 1.55, "r2scan_rvv10_gap_without_spin_orbit_coupling_eV": 1.45, "spin_orbit_coupling_included": true, "bare_ionisation_energy_eV": 5.07, "bare_electron_affinity_eV": 3.51}, "film": {"formula": "NdHg", "space_group": "Pm-3m", "lattice_lengths_A": [3.8, 3.8, 3.8], "face": "(110)", "cells_in_the_ending": 1, "outer_planes_before_relaxing": "NdHg, NdHg at 2.7 Å", "on_the_relaxed_bare_face": "each element's outermost atom lies at a depth of 0.0 Å for Nd and 0.1 Å for Hg", "note": "The lattice lengths are the unstrained crystal's, and the bare levels the strained film's.", "bare_work_function_eV": 3.49}, "fit": "4 cells of NdHg(110) on 3 of AlSb(110), with [001] along [1-1-2], in 80.6 Å² and 106 atoms; the film is strained by −0.7% and −0.7% in the plane and +0.8% along its normal", "values": {"electron_barrier_eV": 0.73, "hole_barrier_eV": 0.82, "work_of_separation_J_per_m2": 1.46, "shortest_distance_across_A": 2.75, "interface_dipole_eV": -0.76}, "standard_errors": {}, "definitions": {"electron_barrier_eV": "The substrate's conduction edge less the Fermi level.", "hole_barrier_eV": "The Fermi level less the substrate's valence edge.", "work_of_separation_J_per_m2": "The energy to part the interface into two relaxed slabs, with the film still strained.", "shortest_distance_across_A": "The shortest distance between an atom of the substrate and one of the film.", "interface_dipole_eV": "How far joining raises the film's levels against the substrate's, from where a common vacuum level puts them."}, "search": ["the learned potential PET-MAD, with D3's dispersion, relaxed 32 placings, and has a work of separation of 1.54 J/m² for this one", "AlSb ends, before relaxing and in one cell of its face, in AlSb, AlSb at 2.2 Å", "NdHg ends, before relaxing and in one cell of its face, in NdHg, NdHg at 2.7 Å", "the potential has no spin, and was given La in place of Nd"], "other_endings": [], "bonding": "shortest distance across 2.75 Å (Hg–Al, the film's atom first); contacts within 1.17 times their covalent radii and 0.7 Å of both atoms' shortest: Hg–Al 2.5 per nm² at 2.75–2.82 Å, Nd–Sb 8.7 per nm² at 3.04–3.61 Å, Nd–Al 6.2 per nm² at 3.05–3.44 Å, Hg–Sb 1.2 per nm² at 3.15 Å", "structure": {"cell_A": [[4.359, 6.165, 0.0], [-8.719, 6.165, 0.0], [0.0, 0.0, 50.4]], "symbols": "Al Sb Al Sb Al Sb Al Sb Al Sb Al Sb Al Sb Al Sb Al Sb Al Sb Al Sb Al Sb Al Sb Al Sb Al Sb Al Sb Al Sb Al Sb Al Sb Al Sb Al Sb Al Sb Al Sb Al Sb Al Sb Al Sb Al Sb Al Sb Al Sb Al Sb Al Sb Al Sb Al Sb Nd Hg Nd Hg Nd Hg Nd Hg Nd Hg Nd Hg Nd Hg Nd Hg Nd Hg Nd Hg Nd Hg Nd Hg Nd Hg Nd Hg Nd Hg Nd Hg Nd Hg Nd Hg Nd Hg Nd Hg", "substrate_atoms": 66, "positions_from_the_learned_potential_A": [[-4.37, 6.65, 8.03], [-2.18, 7.9, 7.22], [-2.18, 9.22, 9.55], [-4.36, 10.77, 9.68], [-4.36, 6.19, 11.84], [-2.18, 7.74, 11.8], [-2.18, 9.25, 14.0], [-4.36, 10.79, 14.0], [-4.36, 6.17, 16.18], [-2.18, 7.71, 16.18], [-2.18, 9.25, 18.36], [-4.36, 10.79, 18.36], [-4.36, 6.17, 20.54], [-2.18, 7.71, 20.54], [-2.18, 9.25, 22.72], [-4.36, 10.79, 22.72], [-4.41, 6.21, 24.83], [-2.19, 7.65, 24.86], [-2.3, 9.22, 26.96], [-4.42, 10.84, 27.23], [-4.1, 5.71, 29.2], [-2.32, 7.65, 29.1], [-0.01, 0.49, 8.03], [-6.54, 7.9, 7.22], [-6.54, 9.22, 9.55], [0.0, 4.61, 9.68], [-0.0, 0.02, 11.84], [-6.54, 7.74, 11.8], [-6.54, 9.25, 14.0], [0.0, 4.62, 14.0], [0.0, 0.0, 16.18], [-6.54, 7.71, 16.18], [-6.54, 9.25, 18.36], [0.0, 4.62, 18.36], [-8.72, 6.17, 20.54], [-6.54, 7.71, 20.54], [2.18, 3.08, 22.72], [0.0, 4.62, 22.72], [-4.33, 12.28, 24.93], [-6.58, 7.72, 24.91], [-6.5, 9.17, 27.13], [0.09, 4.67, 27.2], [4.01, 6.23, 29.49], [-6.44, 7.47, 29.23], [-0.01, 6.65, 8.03], [-2.18, 1.73, 7.22], [-2.18, 3.06, 9.55], [-4.36, 4.61, 9.68], [-0.0, 6.19, 11.84], [-2.18, 1.57, 11.8], [-2.18, 3.08, 14.0], [-4.36, 4.62, 14.0], [0.0, 6.17, 16.18], [-2.18, 1.54, 16.18], [-2.18, 3.08, 18.36], [-4.36, 4.62, 18.36], [0.0, 6.17, 20.54], [-2.18, 1.54, 20.54], [-2.18, 3.08, 22.72], [-4.36, 4.62, 22.72], [0.04, 6.15, 24.92], [2.23, 7.66, 24.84], [-2.14, 3.23, 26.81], [-4.44, 4.53, 26.89], [0.08, 6.43, 29.32], [-2.23, 2.0, 29.11], [-4.57, 6.91, 43.18], [-1.3, 6.9, 42.88], [-2.4, 5.36, 40.14], [-3.48, 8.45, 40.48], [-4.59, 6.91, 37.42], [-1.32, 6.91, 37.42], [-2.13, 5.1, 34.48], [-3.53, 8.23, 34.8], [-4.35, 7.3, 31.86], [-1.14, 6.32, 31.81], [-0.21, 3.82, 43.18], [-5.66, 9.99, 42.88], [-6.76, 8.44, 40.14], [0.88, 5.37, 40.48], [-0.23, 3.83, 37.42], [-5.68, 9.99, 37.42], [1.84, 2.62, 34.43], [1.01, 5.65, 34.72], [0.33, 3.5, 30.6], [-5.33, 10.35, 31.7], [-2.39, 9.99, 43.18], [-3.48, 3.82, 42.88], [-0.22, 8.44, 40.14], [-5.66, 5.37, 40.48], [-2.41, 9.99, 37.42], [-3.5, 3.83, 37.42], [-0.46, 8.7, 34.26], [-5.45, 5.68, 34.56], [-2.31, 10.52, 30.38], [-3.5, 4.12, 31.6], [1.97, 6.91, 43.18], [-7.84, 6.9, 42.88], [-4.58, 11.53, 40.14], [-1.3, 2.28, 40.48], [1.95, 6.91, 37.42], [-7.86, 6.91, 37.42], [-4.24, 11.32, 34.64], [-1.31, 2.06, 34.78], [1.97, 7.04, 32.02], [-7.8, 6.86, 32.13]], "relaxed_positions_A": [[-4.37, 6.65, 8.03], [-2.18, 7.9, 7.22], [-2.18, 9.22, 9.55], [-4.36, 10.77, 9.68], [-4.36, 6.19, 11.84], [-2.18, 7.74, 11.8], [-2.18, 9.25, 14.0], [-4.36, 10.79, 14.0], [-4.36, 6.17, 16.18], [-2.18, 7.71, 16.18], [-2.18, 9.25, 18.36], [-4.36, 10.79, 18.36], [-4.36, 6.17, 20.54], [-2.18, 7.71, 20.54], [-2.18, 9.25, 22.72], [-4.36, 10.79, 22.72], [-4.41, 6.19, 24.87], [-2.2, 7.67, 24.88], [-2.32, 9.25, 27.01], [-4.48, 10.79, 27.13], [-4.22, 5.73, 29.27], [-2.39, 7.77, 29.21], [-0.01, 0.49, 8.03], [-6.54, 7.9, 7.22], [-6.54, 9.22, 9.55], [0.0, 4.61, 9.68], [-0.0, 0.02, 11.84], [-6.54, 7.74, 11.8], [-6.54, 9.25, 14.0], [0.0, 4.62, 14.0], [0.0, 0.0, 16.18], [-6.54, 7.71, 16.18], [-6.54, 9.25, 18.36], [0.0, 4.62, 18.36], [-8.72, 6.17, 20.54], [-6.54, 7.71, 20.54], [2.18, 3.08, 22.72], [0.0, 4.62, 22.72], [-4.39, 12.29, 24.92], [-6.6, 7.71, 24.91], [-6.58, 9.14, 27.16], [0.06, 4.73, 27.23], [4.11, 5.96, 29.49], [-6.54, 7.35, 29.25], [-0.01, 6.65, 8.03], [-2.18, 1.73, 7.22], [-2.18, 3.06, 9.55], [-4.36, 4.61, 9.68], [-0.0, 6.19, 11.84], [-2.18, 1.57, 11.8], [-2.18, 3.08, 14.0], [-4.36, 4.62, 14.0], [0.0, 6.17, 16.18], [-2.18, 1.54, 16.18], [-2.18, 3.08, 18.36], [-4.36, 4.62, 18.36], [0.0, 6.17, 20.54], [-2.18, 1.54, 20.54], [-2.18, 3.08, 22.72], [-4.36, 4.62, 22.72], [0.03, 6.17, 24.93], [2.21, 7.71, 24.86], [-2.12, 3.22, 26.9], [-4.42, 4.53, 26.94], [0.01, 6.52, 29.39], [-2.1, 1.87, 29.13], [-4.45, 6.89, 42.98], [-1.19, 6.88, 42.68], [-2.28, 5.34, 39.94], [-3.36, 8.43, 40.28], [-4.47, 6.89, 37.22], [-1.2, 6.89, 37.22], [-2.13, 5.17, 34.44], [-3.48, 8.29, 34.68], [-4.39, 7.36, 31.84], [-1.12, 6.42, 31.9], [-0.09, 3.8, 42.98], [-5.54, 9.97, 42.68], [-6.64, 8.42, 39.94], [1.0, 5.34, 40.28], [-0.11, 3.81, 37.22], [-5.56, 9.97, 37.22], [1.83, 2.7, 34.34], [0.96, 5.69, 34.6], [0.33, 3.54, 30.63], [-5.33, 10.4, 31.6], [-2.27, 9.97, 42.98], [-3.37, 3.8, 42.68], [-0.1, 8.42, 39.94], [-5.54, 5.34, 40.28], [-2.29, 9.97, 37.22], [-3.38, 3.81, 37.22], [-0.4, 8.72, 34.29], [-5.46, 5.7, 34.37], [-2.06, 10.24, 31.27], [-3.26, 4.14, 31.68], [2.09, 6.89, 42.98], [-7.72, 6.88, 42.68], [-4.46, 11.51, 39.94], [-1.18, 2.26, 40.28], [2.07, 6.89, 37.22], [-7.74, 6.89, 37.22], [-4.23, 11.34, 34.5], [-1.27, 2.13, 34.67], [1.99, 7.03, 31.98], [-7.79, 6.93, 32.11]], "largest_force_eV_per_A": 0.073}, "notes_on_the_results": {"warnings": ["The joined cell has rearranged, moving an atom of Nd in NdHg by 1.3 Å, and another search could end elsewhere.", "In the joined cell, through much of the slab of NdHg, some distances between neighbours have changed by about 0.3 Å beyond any strain, so it may no longer have the structure that is named."]}, "run_times": ["structure search with the learned potential PET-MAD and D3 (106 atoms): 154 s on 16 vCPUs (AMD EPYC).", "r²SCAN+rVV10 potentials and edges of a bulk crystal in our DFT code (2 atoms): 8 s on 16 vCPUs (AMD EPYC).", "HSE06 band edges of a bulk crystal in our DFT code (2 atoms): 15 s on 16 vCPUs (AMD EPYC).", "r²SCAN+rVV10 relaxation of a slab in our DFT code, 3 runs (40 to 106 atoms): 32 to 317 s each on 16 vCPUs (AMD EPYC).", "r²SCAN+rVV10 single point of a slab in our DFT code, 3 runs (40 to 106 atoms): 52 to 534 s each on 16 vCPUs (AMD EPYC, Intel Xeon)."]}